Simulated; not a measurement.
{"subject": "Segregation of Zn to the Σ11 (113)[1-10] symmetric tilt boundary of Mo (bcc)", "series": ["Guests at the Σ11 (113)[1-10] symmetric tilt boundary of Mo (bcc), in which the guest changes", "Zn at the grain boundaries of Mo (bcc), in which the boundary changes", "Zn at the Σ11 (113)[1-10] symmetric tilt boundary of bcc metals, in which the host changes"], "method": "Plane-wave PAW r²SCAN, at a cutoff of 450 eV, with no spin–orbit coupling, zero-point energy or entropy. The periodic cell has 168 sites and one guest for every 0.99 nm² of the boundary, 10.0 Å from its images. Its size is fixed, and its second boundary, whose atoms are held, is 13.6 Å away. The learned potential PET-MAD proposed forms at the boundary from 31 starts. r²SCAN relaxed 6 of those forms, mostly the likeliest to be lowest. The perfect crystal, in a cell of 128 sites, was searched likewise. The starts had the guest both on sites and in holes, and an atom that it replaces goes to the perfect crystal. A guest beside a vacancy wasn't tried, and a large one may lie lower there. Relaxations ran to 0.015 eV/Å, looser than the program's default, on 4 k-points with a Gaussian smearing of 0.25 eV. Each energy is a single point on 22 k-points, at a smearing of 0.15 eV, with a search for lower electronic states, extrapolated to no smearing. In those the program solves a few k-points and interpolates to the rest, which isn't its default, and the search's trials take a coarser mesh. The other cells' meshes are about as dense. The other methods are such single points on r²SCAN's lowest structures, scaled to their own volume of Mo: PBEsol (300 eV, lengths × 0.9932) and RPBE (300 eV, lengths × 1.008). Neighbours are an element's atoms up to 1.25 times as far as its nearest. A segregation energy is a form's energy less that of the guest's lowest form in the perfect crystal, so a negative one means that the boundary binds it. Whether the guest would dissolve or precipitate isn't tested.", "known_errors": "In our tests on 14 cases in metals, twice the area moved the lowest segregation energy by 0.04 eV on average (6% of the mean size, and at most 0.20 eV), and the change in the work of separation by 0.05 eV on average (5% of the mean size, and at most 0.39 eV). Harder searches on other potentials found a form over 0.05 eV lower, in the bulk or at the boundary, in none of 40 random cases, and on the faces in 1 of 40.", "lab_check": "This sort missed its lab check, of segregation energies in metals. Differences between guests' enthalpies in one metal were off by 0.43 eV, or 139% of their measured size. The median of three of our higher-energy boundaries stood for a polycrystal. Ours is the lowest site's energy at 0 K, while a measurement is made hot, and averages over many sites.", "clean_boundary": {"method": "r²SCAN", "crystal": "bcc", "sigma": 11, "disorientation_deg": 50.48, "energy_J_m2": 2.032, "excess_volume_A": 0.28, "work_of_separation_J_m2": 4.6, "roomiest_hole_radius_A": 2.22, "roomiest_hole_radius_in_the_bulk_A": 1.76, "repeat_in_coincidence_cells": 1, "found_by": "A search of 5,109 trials on interatomic potentials, ranked by the learned PET-MAD, varied the grains' slide, the boundary's number of atoms and its repeat, at the crystal's composition. r²SCAN relaxed the lowest candidates, and this is the lowest of those that ended soundly, or the simplest that ties with it."}, "in_the_perfect_crystal": [{"form": "in place of Mo", "r²SCAN": {"site_without_the_guest": {"neighbours": "14 Mo at a mean 2.91 Å", "Voronoi_volume_A3": 15.6}, "guest_to_neighbours_A": {"Mo": [2.76, 2.76, 2.76, 2.76, 2.76, 2.76, 2.76, 2.76, 3.11, 3.11, 3.11, 3.11, 3.11, 3.11]}, "guest_Voronoi_volume_A3": 15.9, "largest_move_of_the_host_A": 0.04, "guest_Bader_charge_e": -0.15}}], "at_the_boundary": [{"form": "in place of Mo, 0.2 Å from the plane (the tightest site)", "such_places_per_nm2": 3.04, "r²SCAN": {"site_without_the_guest": {"neighbours": "11 Mo at a mean 2.77 Å", "Voronoi_volume_A3": 15.1}, "guest_to_neighbours_A": {"Mo": [2.54, 2.56, 2.65, 2.65, 2.66, 2.66, 2.68, 2.83, 2.83, 2.99, 2.99]}, "guest_Voronoi_volume_A3": 14.6, "largest_move_of_the_host_A": 0.17, "guest_Bader_charge_e": -0.44, "segregation_energy_eV": -0.72}}, {"form": "in place of Mo, 1.5 Å from the plane", "such_places_per_nm2": 3.04, "r²SCAN": {"site_without_the_guest": {"neighbours": "11 Mo at a mean 2.80 Å", "Voronoi_volume_A3": 15.4}, "guest_to_neighbours_A": {"Mo": [2.58, 2.6, 2.66, 2.66, 2.68, 2.68, 2.76, 2.86, 2.93, 3.11, 3.12]}, "guest_Voronoi_volume_A3": 15.3, "largest_move_of_the_host_A": 0.13, "guest_Bader_charge_e": -0.27, "segregation_energy_eV": -0.46}}, {"form": "in place of Mo, 1.1 Å from the plane", "such_places_per_nm2": 3.04, "r²SCAN": {"site_without_the_guest": {"neighbours": "11 Mo at a mean 2.83 Å", "Voronoi_volume_A3": 15.8}, "guest_to_neighbours_A": {"Mo": [2.58, 2.6, 2.66, 2.66, 2.7, 2.7, 2.75, 2.86, 3.07, 3.17, 3.17]}, "guest_Voronoi_volume_A3": 15.6, "largest_move_of_the_host_A": 0.23, "guest_Bader_charge_e": -0.25, "segregation_energy_eV": -0.42}}, {"form": "in place of Mo, 0.4 Å from the plane (the roomiest site)", "such_places_per_nm2": 3.04, "r²SCAN": {"site_without_the_guest": {"neighbours": "10 Mo at a mean 3.01 Å", "Voronoi_volume_A3": 19.8}, "guest_to_neighbours_A": {"Mo": [2.75, 2.99, 2.99, 3.0, 3.04, 3.11, 3.18, 3.18, 3.19, 3.19, 3.2, 3.23, 3.23, 3.29, 3.3]}, "guest_Voronoi_volume_A3": 20.2, "largest_move_of_the_host_A": 0.1, "guest_Bader_charge_e": 0.06, "segregation_energy_eV": -0.41}}, {"form": "in place of Mo, 2.0 Å from the plane", "such_places_per_nm2": 3.04, "r²SCAN": {"site_without_the_guest": {"neighbours": "8 Mo at a mean 2.75 Å", "Voronoi_volume_A3": 16.6}, "guest_to_neighbours_A": {"Mo": [2.54, 2.59, 2.7, 2.74, 2.74, 2.87, 2.95, 2.96, 3.1, 3.17, 3.18]}, "guest_Voronoi_volume_A3": 17.0, "largest_move_of_the_host_A": 0.06, "guest_Bader_charge_e": -0.24, "segregation_energy_eV": -0.25}}, {"form": "in place of Mo, 2.3 Å from the plane", "such_places_per_nm2": 3.04, "r²SCAN": {"site_without_the_guest": {"neighbours": "11 Mo at a mean 2.85 Å", "Voronoi_volume_A3": 16.0}, "guest_to_neighbours_A": {"Mo": [2.55, 2.62, 2.68, 2.74, 2.74, 2.89, 2.96, 2.96, 3.04, 3.04, 3.1, 3.19]}, "guest_Voronoi_volume_A3": 16.2, "largest_move_of_the_host_A": 0.08, "guest_Bader_charge_e": -0.24, "segregation_energy_eV": -0.25}}], "lowest_form": {"segregation_energy_eV": {"r²SCAN": -0.72, "PBEsol": -0.58, "RPBE": -0.54}, "agreement": "The methods agree on the sign. In r²SCAN, PBEsol and RPBE the boundary binds the guest. They span 0.18 eV, or 25% of the largest."}, "cohesion": {"method": "The cell is parted at the weakest cut that was found for the clean boundary (others may be as weak) by 13 Å of vacuum, with a dipole correction, and relaxed. The change in the work of separation is the guest's energy on the faces less that in its lowest form at the boundary (Rice and Wang's measure), so a positive one strengthens it and a negative one embrittles it. This is ideal brittle parting, with no plasticity, and it matters only as far as the guest gathers there. r²SCAN relaxed 3 of the potential's forms on the faces. Some places that would also draw an added Mo atom out of the perfect crystal aren't counted for an added guest.", "lab_check": "This sort passed its lab check, of the sign of a guest's effect on cohesion in metals. Most of those measurements are loose, and the size of the change is unchecked.", "with_the_guest_in_its_lowest_form_on_or_just_under_either_face": {"form": "in place of Mo, in the outermost plane of a face", "r²SCAN": {"site_without_the_guest": {"neighbours": "5 Mo at a mean 2.65 Å"}, "guest_to_neighbours_A": {"Mo": [2.62, 2.7, 2.7, 2.75, 3.0, 3.11, 3.11]}, "largest_move_of_the_host_A": 0.12, "guest_Bader_charge_e": -0.26, "change_in_work_function_eV": 0.09, "segregation_energy_eV": -1.6}, "change_in_work_of_separation_eV_per_guest": {"r²SCAN": -0.88, "PBEsol": -1.01, "RPBE": -1.03}, "at_this_coverage": {"r²SCAN": {"J_m2": -0.14, "percent_of_the_clean_work": -3.1}}, "agreement": "The methods agree on the sign. In r²SCAN, PBEsol and RPBE it lowers the work of separation of the boundary. They span 0.15 eV, or 15% of the largest."}, "with_the_guest_left_where_that_cut_finds_it": "the same form"}, "structure": {"about": "The lowest form at the boundary, relaxed in r²SCAN, in Å, from the guest outwards. The boundary is normal to z.", "cell": [[6.684, 7.389, 0.0], [-6.684, 7.389, 0.0], [0.0, 0.0, 27.151]], "atoms": "Zn 0.00 0.00 0.00; Mo 0.00 -1.41 -2.10; Mo 0.00 -1.53 2.05; Mo -2.24 0.55 1.30; Mo 2.24 0.55 1.30; Mo 2.26 0.66 -1.25; Mo -2.26 0.66 -1.25; Mo 0.00 2.68 0.05; Mo 0.00 1.37 -2.48; Mo 0.00 1.24 2.55; Mo -2.13 -2.07 0.36; Mo 2.13 -2.07 0.37; Mo -2.22 -0.69 -3.45; Mo 2.22 -0.69 -3.45; Mo 0.00 -3.98 -1.41; Mo -2.23 -0.81 3.50; Mo 2.23 -0.81 3.50; Mo -2.23 3.28 1.51; Mo 2.23 3.28 1.51; Mo 2.23 3.40 -1.40; Mo -2.23 3.40 -1.39; Mo 0.00 -4.12 1.52; Mo -4.47 -0.14 0.00; Mo 4.48 -0.13 0.00; Mo 0.00 0.03 -4.87; Mo 0.00 3.91 2.95; Mo 0.00 -0.10 4.90; Mo 2.24 -3.35 -2.82; Mo -2.24 -3.35 -2.82; Mo 0.00 4.03 -2.83; Mo -2.22 2.07 -3.90; Mo 2.23 2.07 -3.90; Mo -2.23 1.94 3.98; Mo 2.23 1.94 3.98; Mo 2.23 -3.48 2.93; Mo -2.23 -3.47 2.93; Mo 0.00 -2.69 -4.35; Mo -4.47 -1.41 -2.13; Mo 4.48 -1.41 -2.13; Mo -4.46 -1.53 2.12; Mo 4.46 -1.53 2.12; Mo 0.00 -2.81 4.42; Mo 2.22 -4.75 0.05; Mo -2.22 -4.75 0.05; Mo 0.00 5.26 0.28; Mo -4.46 1.27 2.61; Mo 4.46 1.27 2.61; Mo -4.46 1.40 -2.54; Mo 4.46 1.40 -2.54; Mo 0.00 2.69 -5.31; Mo 0.00 2.57 5.38; Mo -2.23 -2.02 -5.78; Mo 2.23 -2.02 -5.78; Mo -4.45 0.03 -4.87; Mo 4.45 0.03 -4.87; Mo 0.00 -5.31 -3.92; Mo 2.23 -2.14 5.84; Mo -2.23 -2.14 5.84; Mo 4.45 -0.11 4.92; Mo -4.45 -0.11 4.92; Mo -2.23 0.68 -6.27; Mo 2.23 0.68 -6.27; Mo 2.23 0.55 6.33; Mo -2.23 0.56 6.33; Mo 2.23 4.58 4.42; Mo -2.23 4.58 4.42; Mo 0.00 -5.45 4.01; Mo 2.23 4.69 -4.36; Mo -2.23 4.70 -4.36; Mo 0.00 -6.72 -1.27; Mo 0.00 -6.81 1.32; Mo 0.00 -1.34 -7.23; Mo 0.00 -1.46 7.29; Mo -2.23 -4.69 -5.33; Mo 2.23 -4.69 -5.33; Mo 0.00 6.58 3.50; Mo 0.00 6.71 -3.47; Mo -2.23 -4.81 5.40; Mo 2.23 -4.81 5.40; Mo 0.00 1.36 -7.72; Mo 0.00 5.25 5.84; Mo -2.23 3.36 -6.75; Mo 2.23 3.36 -6.75; Mo 0.00 -4.03 -6.75; Mo 2.23 3.24 6.81; Mo -2.23 3.24 6.81; Mo 0.00 1.24 7.78; Mo 0.00 5.37 -5.79; Mo 0.00 -4.14 6.82; Mo 4.46 -1.34 -7.24; Mo -4.46 -1.34 -7.24; Mo 4.45 -1.46 7.29; Mo -4.46 -1.46 7.29; Mo 2.23 -0.68 -8.64; Mo -2.23 -0.68 -8.64; Mo 2.23 -0.81 8.69; Mo -2.23 -0.81 8.69; Mo 4.45 1.36 -7.72; Mo -4.46 1.36 -7.72; Mo 4.45 1.24 7.78; Mo -4.46 1.24 7.78; Mo 0.00 4.02 -8.17; Mo 0.00 3.91 8.23; Mo 2.23 -3.37 -8.17; Mo -2.23 -3.37 -8.17; Mo 0.00 -6.71 -6.27; Mo -2.23 -3.48 8.24; Mo 2.23 -3.48 8.24; Mo 0.00 -6.84 6.34; Mo 2.23 2.02 -9.15; Mo -2.23 2.02 -9.15; Mo 2.23 1.91 9.21; Mo -2.23 1.91 9.21; Mo 0.00 -2.73 -9.58; Mo 0.00 0.01 -10.06; Mo 0.00 -2.85 9.65; Mo 0.00 -0.09 10.10; Mo 0.00 -5.37 -9.15; Mo 0.00 -5.47 9.21; Mo 2.23 4.66 -9.57; Mo -2.23 4.66 -9.57; Mo -2.23 4.54 9.65; Mo 2.23 4.54 9.65; Mo 0.00 6.58 8.70; Mo 0.00 6.71 -8.65; Mo 0.00 2.68 -10.63; Mo 4.45 0.02 -10.07; Mo -4.46 0.01 -10.07; Mo 4.45 -0.09 10.10; Mo -4.46 -0.09 10.10; Mo 0.00 2.58 10.74; Mo 2.23 -2.06 -10.97; Mo -2.23 -2.06 -10.97; Mo -2.23 -2.17 11.04; Mo 2.23 -2.17 11.04; Mo 2.23 0.73 -11.44; Mo -2.23 0.73 -11.44; Mo 2.23 0.64 11.45; Mo -2.23 0.64 11.45; Mo 2.23 -4.70 -10.64; Mo -2.23 -4.70 -10.64; Mo 2.23 -4.81 10.74; Mo -2.23 -4.81 10.74; Mo 0.00 5.33 -10.97; Mo 0.00 5.22 11.04; Mo 0.00 -1.36 -12.26; Mo 0.00 -1.42 12.31; Mo 2.23 3.32 -12.06; Mo -2.23 3.32 -12.06; Mo 0.00 -4.07 -12.06; Mo 2.23 3.23 12.17; Mo -2.23 3.23 12.17; Mo 0.00 -4.16 12.17; Mo 4.46 -1.36 -12.26; Mo -4.46 -1.36 -12.26; Mo 4.46 -1.42 12.31; Mo -4.46 -1.42 12.31; Mo 0.00 -6.65 -11.44; Mo 0.00 -6.75 11.45; Mo 0.00 1.35 -13.32; Mo 2.23 -0.61 -13.57; Mo -2.23 -0.61 -13.57; Mo 0.00 3.99 -13.52; Mo 4.46 1.35 -13.32; Mo -4.46 1.35 -13.32; Mo 2.23 -3.40 -13.52; Mo -2.23 -3.40 -13.52; Mo 0.00 6.78 -13.57"}, "run_times": ["relaxations with the learned potential PET-MAD, which propose the guest's sites, 3 runs (128 to 168 atoms): 49 to 155 s each on 16 vCPUs (Intel Xeon).", "r²SCAN relaxation, 4 runs (128 to 129 atoms): 177 to 478 s each on 8 vCPUs (AMD EPYC).", "r²SCAN single point, with a search for lower electronic states, in the DFT code, 8 runs (128 to 168 atoms): 340 to 4,044 s each on 16 vCPUs (AMD EPYC, Intel Xeon).", "r²SCAN single point, with a search for lower electronic states, in the DFT code, 2 runs (128 to 168 atoms): 38 to 97 s each on one H200.", "PBEsol stresses of the perfect crystal, for its lattice, in the DFT code (1 atoms): 5 s on 16 vCPUs (AMD EPYC).", "PBEsol single point, with a search for lower electronic states, in the DFT code, 3 runs (128 to 168 atoms): 22 to 42 s each on one H200.", "PBEsol single point, with a search for lower electronic states, in the DFT code, 2 runs (128 to 168 atoms): 144 to 1,236 s each on 16 vCPUs (AMD EPYC, Intel Xeon).", "RPBE stresses of the perfect crystal, for its lattice, in the DFT code (1 atoms): 4 s on 16 vCPUs (AMD EPYC).", "RPBE single point, with a search for lower electronic states, in the DFT code, 3 runs (128 to 168 atoms): 20 to 32 s each on one H200.", "RPBE single point, with a search for lower electronic states, in the DFT code, 2 runs (128 to 168 atoms): 100 to 1,611 s each on 16 vCPUs (AMD EPYC, Intel Xeon).", "r²SCAN relaxation, 9 runs (168 atoms): 271 to 1,083 s each on 16 vCPUs (AMD EPYC, AMD EPYC 9755, Intel Xeon, Intel Xeon 6975P-C).", "r²SCAN relaxation (168 atoms): 22 s on one H200.", "r²SCAN relaxation, 3 runs (168 to 169 atoms): 20 to 30 s each on one H100.", "r²SCAN single point, with a search for lower electronic states, in the DFT code, in which at least one calculation stopped for want of memory: 145 s on 16 vCPUs (AMD EPYC).", "r²SCAN single point, with a search for lower electronic states, in the DFT code (168 atoms): 140 s on one H100.", "PBEsol single point, with a search for lower electronic states, in the DFT code (168 atoms): 35 s on one H100.", "RPBE single point, with a search for lower electronic states, in the DFT code (168 atoms): 56 s on one H100."]}